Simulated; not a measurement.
{"material": "Cmc2₁ MoP₂(010) on C2/m GaTe(20-1)", "family": "metals on semiconductors and insulators", "design": {"substrate": "GaTe", "film": "MoP2", "fit": 1}, "method": "One abrupt interface between two stoichiometric slabs in vacuum, at 0 K, with the film strained to the substrate. Indices are on the axes of each space group's standard setting. Each crystal was relaxed beforehand in r²SCAN+rVV10 in VASP. The learned potential PET-MAD ranked its faces and endings, and with D3 chose the arrangement, and but for magnetic metals and some other magnets set the film's thinning and inner displacements and each slab's far face, which DFT holds as they are. r²SCAN+rVV10 in our DFT code (PAW, 480 eV, dipole correction) relaxed up to 6 Å on each side of the interface, and the same atoms of each slab alone, for up to three pairs of endings. The values are those of the pair with the highest work of separation less the cost of its two cuts, which is the potential's less what the bare slabs gain in DFT. Band edges are those of the unstrained bulk crystals in HSE06, plus any spin–orbit shift from r²SCAN in VASP, lined up by the atoms' potentials in each slab's middle, and followed to the interface along any field there.", "check_against_measurements": {"summary": "The barriers were compared with published measurements on 249 pairs, whatever face was measured and with a pair's two barriers related by its measured gap, and were 0.45 eV off for electrons and 0.53 for holes (root mean square), with the largest misses on wide gaps. Their differences between two substrates under one metal beat predicting none, though for electrons only narrowly without the gaps of over 5 eV, but those between two metals on one substrate didn't: they were 0.44 eV off against 0.38, though 70% of those measured at 0.2 eV or more had the right sign. The works were compared with those of 62 pairs, mostly from liquid drops on ceramics or glass and then raised by 28% (the median by which the solid metals' calculated surface energies exceed their liquids' measured surface tensions), and were 0.76 J/m² too high on average, most of all on nitrides, SiC and diamond, and their differences were worse than predicting none (1.04 against 0.54 J/m²). The dipole is unchecked. Where two metals' barriers were calculated to differ by 0.65 eV or more, the measured difference was typically a third of that, so a ranking of metals is the calculation's, and may not hold in real contacts. The 25 electron barriers that were calculated at 0.6 eV or less, with 1.5 eV or more for holes, were 0.5 eV too low on average. About a fifth of the library was added after this comparison: most of its magnets, ordered alloys and semimetals, every crystal of over 24 atoms, and those with Pr, Nd or a noble gas. Eleven electron barriers with those metals, seven of them Cr's, were then 0.77 eV off, or 0.43 without Cr on BN, which was 2.2 eV too low. Three more were stopped unfinished.", "properties": {"electron barrier": {"bar": "missed, with an error in a change of substrate of 0.63 eV, against a bar of 0.40 and 1.31 for predicting no change", "least_change_taken_as_resolved": "0.65 eV"}, "hole barrier": {"bar": "missed, with an error in a change of substrate of 0.80 eV, against a bar of 0.40 and 1.71 for predicting no change", "least_change_taken_as_resolved": "0.8 eV"}}, "failed": {"a barrier's change between two metals on one substrate": "an error of 0.44 eV, against a bar of 0.40 and 0.38 for predicting no change", "work of separation": "an error in a change of 1.04 J/m², against a bar of 0.45 and 0.54 for predicting no change"}}, "known_limit": "Against measurements of liquid metals on crystals with a gap, this method's works of separation did worse than predicting no change. They are those of ideal, clean faces, and can be many times the measured ones, above all on diamond, SiC and nitrides. Our DFT code often warns that a k-mesh, which is shifted off Γ, lacks the crystal's symmetry. For 107 bulk crystals with that warning, the HSE06 gaps were within 0.1 eV of VASP's. Its effect on the slabs is untested.", "warnings": ["Nothing tests how far the two crystals would react in time, or whether this interface could be grown. Other faces, endings or oxygen contents can give very different values."], "substrate": {"formula": "GaTe", "space_group": "C2/m", "lattice_lengths_A": [17.613, 4.071, 10.493], "face": "(20-1)", "cells_in_the_ending": 1, "outer_planes_before_relaxing": "Te, Te₂ at 0.8 Å, Ga₂ at 1.5 Å, Ga at 2.4 Å", "on_the_relaxed_bare_face": "each element's outermost atom lies at a depth of 0.0 Å for Te and 1.3 Å for Ga", "hse06_gap_eV": 1.65, "r2scan_rvv10_gap_without_spin_orbit_coupling_eV": 1.33, "spin_orbit_coupling_included": true, "bare_ionisation_energy_eV": 5.04, "bare_electron_affinity_eV": 3.39}, "film": {"formula": "MoP2", "space_group": "Cmc2_1", "lattice_lengths_A": [3.156, 11.183, 4.99], "face": "(010)", "cells_in_the_ending": 1, "outer_planes_before_relaxing": "P, MoP at 1.3 Å", "on_the_relaxed_bare_face": "each element's outermost atom lies at a depth of 0.0 Å for P and 1.2 Å for Mo", "note": "The lattice lengths are the unstrained crystal's, and the bare levels the strained film's.", "bare_work_function_eV": 4.93}, "fit": "6 cells of MoP₂(010) on 2 of GaTe(20-1), with [20-1] along [010], in 96.4 Å² and 180 atoms; the film is strained by +4.4% and −2.3% in the plane and −0.1% along its normal", "values": {"electron_barrier_eV": 1.01, "hole_barrier_eV": 0.64, "work_of_separation_J_per_m2": 0.25, "shortest_distance_across_A": 3.0, "interface_dipole_eV": 0.53}, "standard_errors": {}, "definitions": {"electron_barrier_eV": "The substrate's conduction edge less the Fermi level.", "hole_barrier_eV": "The Fermi level less the substrate's valence edge.", "work_of_separation_J_per_m2": "The energy to part the interface into two relaxed slabs, with the film still strained.", "shortest_distance_across_A": "The shortest distance between an atom of the substrate and one of the film.", "interface_dipole_eV": "How far joining raises the film's levels against the substrate's, from where a common vacuum level puts them."}, "search": ["the learned potential PET-MAD, with D3's dispersion, relaxed 32 placings, and has a work of separation of 0.30 J/m² for this one", "GaTe ends, before relaxing and in one cell of its face, in Te, Te₂ at 0.8 Å, Ga₂ at 1.5 Å, Ga at 2.4 Å", "MoP₂ ends, before relaxing and in one cell of its face, in P, MoP at 1.3 Å"], "other_endings": [], "bonding": "shortest distance across 3.00 Å (P–Te, the film's atom first); contacts within 1.17 times their covalent radii and 0.7 Å of both atoms' shortest: none", "structure": {"cell_A": [[-8.142, 0.0, 0.0], [2.036, -11.842, 0.0], [0.0, 0.0, 51.84]], "symbols": "Te Te Te Ga Ga Ga Ga Ga Ga Te Te Te Te Te Te Ga Ga Ga Ga Ga Ga Te Te Te Te Te Te Ga Ga Ga Ga Ga Ga Te Te Te Te Te Te Ga Ga Ga Ga Ga Ga Te Te Te Te Te Te Ga Ga Ga Ga Ga Ga Te Te Te Te Te Te Ga Ga Ga Ga Ga Ga Te Te Te P Mo P P Mo P P Mo P P Mo P P Mo P P Mo P P Mo P P Mo P P Mo P P Mo P P Mo P P Mo P P Mo P P Mo P P Mo P P Mo P P Mo P P Mo P P Mo P P Mo P P Mo P P Mo P P Mo P P Mo P P Mo P P Mo P P Mo P P Mo P P Mo P P Mo P P Mo P P Mo P P Mo P P Mo P P Mo P P Mo P", "substrate_atoms": 72, "positions_from_the_learned_potential_A": [[-6.11, -2.72, 6.71], [-6.11, -10.89, 7.43], [-0.0, -6.37, 7.54], [-0.0, -1.63, 8.06], [-6.11, -4.82, 8.32], [-0.01, -10.27, 9.06], [-0.0, -7.94, 9.73], [0.0, -1.55, 10.48], [-6.11, -4.72, 10.74], [-6.11, -0.01, 11.24], [-6.11, -7.31, 11.36], [-0.0, -3.64, 12.09], [-6.11, -10.0, 14.25], [-0.0, -6.33, 14.98], [-6.11, -1.79, 15.1], [-0.0, -8.92, 15.59], [0.0, -0.24, 15.87], [-6.11, -5.72, 16.61], [-6.11, -3.38, 17.27], [-0.0, -8.85, 18.01], [0.0, -0.17, 18.29], [-6.11, -7.3, 18.79], [-0.0, -2.76, 18.9], [-0.0, -10.94, 19.64], [0.0, -5.45, 21.79], [-6.11, -1.78, 22.52], [-6.11, -9.09, 22.59], [-6.11, -4.37, 23.13], [-0.01, -7.57, 23.37], [-0.0, -1.16, 24.15], [-6.13, -10.66, 24.78], [-6.1, -4.19, 25.55], [-0.07, -7.54, 25.79], [0.0, -2.71, 26.36], [-0.01, -10.1, 26.44], [-6.09, -6.43, 27.0], [-2.04, -2.72, 6.71], [-2.04, -10.89, 7.43], [-4.07, -6.37, 7.54], [-4.07, -1.63, 8.06], [-2.04, -4.82, 8.32], [-4.08, -10.27, 9.06], [-4.07, -7.94, 9.73], [-4.07, -1.55, 10.48], [-2.04, -4.72, 10.74], [-2.04, -0.01, 11.24], [-2.04, -7.31, 11.36], [-4.07, -3.64, 12.09], [-2.04, -10.0, 14.25], [-4.07, -6.33, 14.98], [-2.04, -1.79, 15.1], [-4.07, -8.92, 15.59], [-4.07, -0.24, 15.87], [-2.04, -5.72, 16.61], [-2.04, -3.38, 17.27], [-4.07, -8.85, 18.01], [-4.07, -0.17, 18.29], [-2.04, -7.3, 18.79], [-4.07, -2.76, 18.9], [-4.07, -10.94, 19.64], [-4.07, -5.45, 21.79], [-2.04, -1.78, 22.52], [-2.03, -9.12, 22.58], [-2.04, -4.37, 23.16], [-4.06, -7.58, 23.35], [-4.07, -1.17, 24.15], [-2.04, -10.69, 24.79], [-2.04, -4.25, 25.59], [-3.99, -7.52, 25.76], [-4.06, -2.69, 26.37], [-4.08, -10.09, 26.41], [-2.03, -6.38, 27.16], [-3.13, -0.39, 45.13], [-0.85, -10.12, 43.84], [-1.97, -1.71, 43.78], [-1.64, -11.57, 42.11], [-1.2, -0.24, 41.87], [-1.38, -2.42, 40.71], [0.16, -11.33, 39.57], [-2.05, -11.09, 38.41], [-0.79, -0.71, 38.13], [-4.86, -0.71, 36.58], [-2.39, -1.22, 36.3], [-0.18, -1.46, 35.14], [-3.07, -0.45, 34.0], [-0.85, -10.12, 32.84], [-1.98, -1.7, 32.59], [-1.62, -11.58, 30.94], [-3.57, -2.22, 30.87], [-1.47, -2.36, 29.58], [-2.11, -6.31, 45.13], [-1.87, -4.2, 43.84], [-0.95, -7.63, 43.78], [-2.66, -5.65, 42.11], [-0.18, -6.16, 41.87], [-0.36, -8.35, 40.71], [-0.86, -5.41, 39.57], [-3.07, -5.17, 38.41], [0.23, -6.63, 38.13], [-3.84, -6.63, 36.58], [-1.37, -7.15, 36.3], [0.84, -7.38, 35.14], [-2.06, -6.38, 34.0], [-1.88, -4.19, 32.84], [-0.97, -7.63, 32.6], [-2.68, -5.64, 30.94], [-2.54, -8.15, 30.86], [-0.41, -8.29, 29.6], [-5.51, -2.36, 45.13], [-5.26, -0.25, 43.84], [-4.35, -3.68, 43.78], [-6.05, -1.7, 42.11], [-3.57, -2.22, 41.87], [-3.75, -4.4, 40.71], [-4.25, -1.46, 39.57], [-6.46, -1.22, 38.41], [-3.16, -2.68, 38.13], [-7.23, -2.68, 36.58], [-4.76, -3.2, 36.3], [-2.55, -3.44, 35.14], [-5.45, -2.42, 34.0], [-5.27, -0.24, 32.84], [-4.36, -3.67, 32.6], [-6.06, -1.67, 30.92], [-5.96, -4.17, 30.88], [-3.84, -4.32, 29.58], [-4.49, -8.29, 45.13], [-4.24, -6.17, 43.84], [-3.33, -9.6, 43.78], [-5.04, -7.62, 42.11], [-2.56, -8.14, 41.87], [-2.74, -10.32, 40.71], [-3.23, -7.38, 39.57], [-5.44, -7.14, 38.41], [-2.14, -8.6, 38.13], [-6.22, -8.6, 36.58], [-3.74, -9.12, 36.3], [-1.53, -9.36, 35.14], [-4.43, -8.35, 34.0], [-4.26, -6.17, 32.83], [-3.33, -9.61, 32.6], [-4.98, -7.69, 30.94], [-4.91, -10.14, 30.86], [-2.78, -10.26, 29.59], [0.26, -4.34, 45.13], [-7.64, -2.23, 43.84], [-6.72, -5.65, 43.78], [-0.29, -3.67, 42.11], [-5.95, -4.19, 41.87], [-6.13, -6.37, 40.71], [-6.62, -3.44, 39.57], [-0.69, -3.2, 38.41], [-5.53, -4.65, 38.13], [-1.47, -4.66, 36.58], [-7.14, -5.17, 36.3], [-4.93, -5.41, 35.14], [0.31, -4.39, 34.01], [-7.65, -2.21, 32.84], [-6.74, -5.65, 32.61], [-0.29, -3.66, 30.93], [-0.19, -6.16, 30.87], [-6.22, -6.28, 29.79], [1.28, -10.26, 45.13], [-6.62, -8.15, 43.84], [-5.7, -11.57, 43.78], [0.73, -9.6, 42.11], [-4.93, -10.11, 41.87], [-7.15, -0.45, 40.71], [-5.61, -9.36, 39.57], [0.32, -9.12, 38.41], [-4.52, -10.58, 38.13], [-0.45, -10.58, 36.58], [-6.12, -11.09, 36.3], [-3.91, -11.33, 35.14], [1.34, -10.32, 34.0], [-6.62, -8.14, 32.83], [-5.71, -11.58, 32.6], [0.74, -9.61, 30.94], [-1.18, -0.26, 30.85], [-7.2, -0.39, 29.53]], "relaxed_positions_A": [[-6.11, -2.72, 6.71], [-6.11, -10.89, 7.43], [-0.0, -6.37, 7.54], [-0.0, -1.63, 8.06], [-6.11, -4.82, 8.32], [-0.01, -10.27, 9.06], [-0.0, -7.94, 9.73], [0.0, -1.55, 10.48], [-6.11, -4.72, 10.74], [-6.11, -0.01, 11.24], [-6.11, -7.31, 11.36], [0.0, -3.64, 12.09], [-6.11, -10.0, 14.25], [0.0, -6.33, 14.98], [-6.11, -1.79, 15.1], [0.0, -8.92, 15.59], [0.0, -0.24, 15.87], [-6.11, -5.72, 16.61], [-6.11, -3.38, 17.27], [0.0, -8.85, 18.01], [0.0, -0.17, 18.29], [-6.11, -7.3, 18.79], [0.0, -2.76, 18.9], [0.0, -10.94, 19.64], [0.0, -5.45, 21.79], [-6.11, -1.78, 22.52], [-6.11, -9.1, 22.6], [-6.11, -4.37, 23.12], [-0.03, -7.58, 23.35], [0.0, -1.18, 24.16], [-6.11, -10.68, 24.78], [-6.09, -4.24, 25.53], [-0.07, -7.55, 25.77], [0.02, -2.74, 26.37], [-0.01, -10.12, 26.43], [-6.05, -6.5, 26.91], [-2.04, -2.72, 6.71], [-2.04, -10.89, 7.43], [-4.07, -6.37, 7.54], [-4.07, -1.63, 8.06], [-2.04, -4.82, 8.32], [-4.08, -10.27, 9.06], [-4.07, -7.94, 9.73], [-4.07, -1.55, 10.48], [-2.04, -4.72, 10.74], [-2.04, -0.01, 11.24], [-2.04, -7.31, 11.36], [-4.07, -3.64, 12.09], [-2.04, -10.0, 14.25], [-4.07, -6.33, 14.98], [-2.04, -1.79, 15.1], [-4.07, -8.92, 15.59], [-4.07, -0.24, 15.87], [-2.04, -5.72, 16.61], [-2.04, -3.38, 17.27], [-4.07, -8.85, 18.01], [-4.07, -0.17, 18.29], [-2.04, -7.3, 18.79], [-4.07, -2.76, 18.9], [-4.07, -10.94, 19.64], [-4.07, -5.45, 21.79], [-2.04, -1.78, 22.52], [-2.01, -9.18, 22.53], [-2.03, -4.37, 23.14], [-4.02, -7.61, 23.3], [-4.07, -1.21, 24.15], [-2.02, -10.71, 24.76], [-2.03, -4.27, 25.57], [-3.95, -7.56, 25.7], [-4.06, -2.72, 26.36], [-4.07, -10.12, 26.38], [-2.04, -6.4, 27.16], [-3.15, -0.36, 45.2], [-0.87, -10.09, 43.91], [-1.99, -1.68, 43.85], [-1.66, -11.54, 42.18], [-1.22, -0.22, 41.95], [-1.4, -2.4, 40.78], [0.15, -11.3, 39.64], [-2.07, -11.07, 38.48], [-0.8, -0.68, 38.21], [-4.87, -0.68, 36.65], [-2.4, -1.2, 36.37], [-0.19, -1.44, 35.22], [-3.09, -0.43, 34.08], [-0.88, -10.09, 32.89], [-2.0, -1.67, 32.67], [-1.64, -11.56, 31.07], [-3.59, -2.21, 30.91], [-1.48, -2.33, 29.7], [-2.13, -6.29, 45.2], [-1.89, -4.17, 43.91], [-0.97, -7.6, 43.85], [-2.68, -5.62, 42.18], [-0.2, -6.14, 41.95], [-0.38, -8.32, 40.78], [-0.87, -5.38, 39.64], [-3.08, -5.14, 38.48], [0.22, -6.6, 38.21], [-3.86, -6.6, 36.65], [-1.38, -7.12, 36.37], [0.82, -7.36, 35.22], [-2.07, -6.35, 34.08], [-1.9, -4.15, 32.89], [-0.99, -7.61, 32.69], [-2.68, -5.61, 31.06], [-2.55, -8.13, 30.91], [-0.4, -8.24, 29.72], [-5.52, -2.34, 45.2], [-5.28, -0.23, 43.91], [-4.36, -3.65, 43.85], [-6.07, -1.67, 42.18], [-3.59, -2.19, 41.95], [-3.77, -4.37, 40.78], [-4.26, -1.44, 39.64], [-6.48, -1.2, 38.48], [-3.18, -2.65, 38.21], [-7.25, -2.66, 36.65], [-4.78, -3.17, 36.37], [-2.57, -3.41, 35.22], [-5.47, -2.4, 34.08], [-5.29, -0.22, 32.88], [-4.37, -3.64, 32.69], [-6.08, -1.67, 31.04], [-5.98, -4.16, 30.96], [-3.87, -4.32, 29.7], [-4.5, -8.26, 45.2], [-4.26, -6.15, 43.91], [-3.34, -9.57, 43.85], [-5.05, -7.6, 42.18], [-2.57, -8.11, 41.95], [-2.75, -10.29, 40.78], [-3.25, -7.36, 39.64], [-5.46, -7.12, 38.48], [-2.16, -8.58, 38.21], [-6.23, -8.58, 36.65], [-3.76, -9.09, 36.37], [-1.55, -9.33, 35.22], [-4.44, -8.33, 34.08], [-4.27, -6.14, 32.89], [-3.35, -9.58, 32.68], [-5.0, -7.64, 31.09], [-4.93, -10.1, 30.91], [-2.79, -10.24, 29.72], [0.25, -4.31, 45.2], [-7.65, -2.2, 43.91], [-6.74, -5.63, 43.85], [-0.3, -3.65, 42.18], [-5.97, -4.16, 41.95], [-6.14, -6.34, 40.78], [-6.64, -3.41, 39.64], [-0.71, -3.17, 38.48], [-5.55, -4.63, 38.21], [-1.48, -4.63, 36.65], [-7.15, -5.14, 36.37], [-4.94, -5.38, 35.22], [0.3, -4.36, 34.09], [-7.67, -2.18, 32.88], [-6.76, -5.62, 32.71], [-0.3, -3.64, 31.04], [-0.19, -6.12, 30.96], [-6.23, -6.25, 29.9], [1.26, -10.23, 45.2], [-6.64, -8.12, 43.91], [-5.72, -11.55, 43.85], [0.72, -9.57, 42.18], [-4.95, -10.09, 41.95], [-7.16, -0.42, 40.78], [-5.62, -9.33, 39.64], [0.31, -9.09, 38.48], [-4.53, -10.55, 38.21], [-0.46, -10.55, 36.65], [-6.13, -11.07, 36.37], [-3.93, -11.31, 35.22], [1.32, -10.3, 34.08], [-6.64, -8.12, 32.89], [-5.74, -11.54, 32.67], [0.73, -9.58, 31.06], [-1.2, -0.23, 30.89], [-7.23, -0.35, 29.67]], "largest_force_eV_per_A": 0.076}, "run_times": ["structure search with the learned potential PET-MAD and D3 (180 atoms): 205 s on 16 vCPUs (AMD EPYC).", "r²SCAN+rVV10 potentials and edges of a bulk crystal in our DFT code (12 atoms): 12 s on 16 vCPUs (Intel Xeon).", "HSE06 band edges of a bulk crystal in our DFT code (12 atoms): 23 s on 16 vCPUs (Intel Xeon).", "r²SCAN+rVV10 relaxation of a slab in our DFT code, 3 runs (72 to 180 atoms): 122 to 699 s each on 16 vCPUs (Intel Xeon).", "r²SCAN+rVV10 single point of a slab in our DFT code (180 atoms): 343 s on 60 vCPUs (AMD EPYC).", "r²SCAN+rVV10 single point of a slab in our DFT code, 2 runs (72 to 108 atoms): 195 to 206 s each on 16 vCPUs (Intel Xeon)."]}